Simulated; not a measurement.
{"formula": "Ti3CTe3", "space_group": "P2_1/m", "property": "Bader charges", "method": {"name": "r²SCAN, with Bader's analysis of the density", "program": "our DFT code", "known_error": "In our tests on over 100 crystals, our DFT code's and VASP's mean charges of an element differed by 0.01 e in the median, and by about 0.3 e at most, in perchlorates, where our DFT code's match a calculation with all the electrons."}, "notes": ["Sites are numbered by element in the order of the structure's list, and are given only where an element's atoms differ by 0.05 e or more.", "A Bader charge is not an oxidation state: in a salt it's usually smaller, and in an alloy it also counts how the atoms share the space.", "Our own script averages the atoms' charges, and gives any maximum of the density on a bond between two like atoms of a non-metal or metalloid to those atoms.", "Electrons between the atoms, as in an electride, count as an atom's unless the density has a maximum there.", "The values leave out spin–orbit coupling."], "caution": "The crystal's structure or ground state is in some doubt; see the notes after the results.", "structure": {"cell": {"a": 7.725, "b": 3.451, "c": 11.161, "beta": 92.56}, "sites": [["Ti", "2e", 0.0843, 0.25, 0.4099], ["Ti", "2e", 0.1115, 0.25, 0.7908], ["Ti", "2e", 0.716, 0.25, 0.3895], ["C", "2e", 0.1102, 0.25, 0.6041], ["Te", "2e", 0.1366, 0.25, 0.1489], ["Te", "2e", 0.6234, 0.25, 0.6165], ["Te", "2e", 0.6273, 0.25, 0.1454]], "relaxed_in": "r²SCAN", "starting_structure": "a guess, made by putting other elements into a known structure and scaling its cell"}, "values": {"mean_charges_e": {"Ti": 1.5, "C": -2.14, "Te": -0.79}, "charges_of_unlike_sites_e": {"Ti1": 1.54, "Ti2": 1.47, "Ti3": 1.5, "Te1": -0.74, "Te2": -0.86, "Te3": -0.77}, "mean_basin_volumes_Å3": {"Ti": 10.4, "C": 15.3, "Te": 34.1}}, "ground_state": {"method": "r²SCAN", "program": "our DFT code", "energy_above_hull_meV_per_atom": 87, "magnetic_order": "none"}, "notes_on_the_results": {"notes": ["The remaining notes are on the crystal's structure and ground state.", "The crystal's relaxation moved far from the starting structure."]}, "run_times": {"this_property": ["Our DFT code, r²SCAN single point with Bader charges (14 atoms, 300 k-points): 16 s on 16 vCPUs (AMD EPYC)."]}}